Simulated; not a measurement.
{"series": "The ideal strength of spinel crystals in shear on (1 1 1) along [-1 -1 2]", "what_changes": "the crystal", "about": "These values are gathered from the members' own records, and the series may have further members that aren't given here. A pair of members is compared in the methods that have both. The methods disagree on it if two put it in opposite orders, each by more than any stated margin, and it's otherwise too close to tell if one is within that margin. Signs are counted likewise. A percentage is null where the mean size is within the margin. Agreement between methods doesn't show that they're right.", "quantities": [{"quantity": "the peak stress, in GPa", "methods_and_checks": ["The ideal strength is the first peak of the true stress against the engineering strain, along a path that keeps the cell's periodicity and the symmetry that the load leaves. It is an upper bound for a crystal with no defects, and real ones usually fail far below it. Each functional followed its own path in VASP 6.6.1 (a patched build), but any value of HSE06's is an estimate from a single point. On the cases calculated so far, the main method missed its check against published measurements, most of them taken from abstracts or at second hand: a crystal's lowest limit in shear differed from the stress at an indenter's first pop-in by 38% (1.9 GPa) at the median of 22 crystals, and was the higher in 12, and the order was right in 83% of the pairs whose measurements differ by over 30%."], "members": [{"member": "spinel MgAl2O4", "note": "In r²SCAN the path becomes unstable at about 22.5% strain and 18.9 GPa, which is 91% of its highest stress, by a long elastic wave that runs along about (-0.4, 0, 0.9) in x, y and z and moves the atoms along (0, 1, 0), or else by a phonon at Γ, which is imaginary in the same test. Beyond that the crystal would leave this path. It may fail there, or turn into a less symmetric form that carries more, which wasn't followed.", "r2SCAN": 20.8, "PBEsol": 19.4, "RPBE": 17.1, "HSE06": 20.5}, {"member": "spinel ZnGa2O4", "note": "In r²SCAN the path becomes unstable at about 21.8% strain and 15.2 GPa, which is 84% of its highest stress, by a soft phonon at Γ. Beyond that the crystal would leave this path. It may fail there, or turn into a less symmetric form that carries more, which wasn't followed.", "r2SCAN": 18.2, "PBEsol": 17.4, "RPBE": 13.8, "HSE06": 18.3}], "agreement": {"margin": 0.2, "all methods": {"on_each_member's_sign": {"agree": 2, "disagree": 0}, "on_each_pair's_order": {"agree": 1, "disagree": 0}}, "PBEsol against r2SCAN": {"on_each_member's_sign": {"agree": 2, "disagree": 0}, "on_each_pair's_order": {"agree": 1, "disagree": 0}, "mean_difference": -1.1, "mean_absolute_difference_as_percent_of_the_mean_size": 5.6, "mean_absolute_difference_in_changes_between_members_as_percent_of_their_mean_size": 23.1}, "RPBE against r2SCAN": {"on_each_member's_sign": {"agree": 2, "disagree": 0}, "on_each_pair's_order": {"agree": 1, "disagree": 0}, "mean_difference": -4.05, "mean_absolute_difference_as_percent_of_the_mean_size": 20.8, "mean_absolute_difference_in_changes_between_members_as_percent_of_their_mean_size": 26.9}, "HSE06 against r2SCAN": {"on_each_member's_sign": {"agree": 2, "disagree": 0}, "on_each_pair's_order": {"agree": 1, "disagree": 0}, "mean_difference": -0.1, "mean_absolute_difference_as_percent_of_the_mean_size": 1.0, "mean_absolute_difference_in_changes_between_members_as_percent_of_their_mean_size": 15.4}}}, {"quantity": "the strain at the peak, in per cent", "methods_and_checks": ["The ideal strength is the first peak of the true stress against the engineering strain, along a path that keeps the cell's periodicity and the symmetry that the load leaves. It is an upper bound for a crystal with no defects, and real ones usually fail far below it. Each functional followed its own path in VASP 6.6.1 (a patched build), but any value of HSE06's is an estimate from a single point. On the cases calculated so far, the main method missed its check against published measurements, most of them taken from abstracts or at second hand: a crystal's lowest limit in shear differed from the stress at an indenter's first pop-in by 38% (1.9 GPa) at the median of 22 crystals, and was the higher in 12, and the order was right in 83% of the pairs whose measurements differ by over 30%."], "members": [{"member": "spinel MgAl2O4", "note": "In r²SCAN the path becomes unstable at about 22.5% strain and 18.9 GPa, which is 91% of its highest stress, by a long elastic wave that runs along about (-0.4, 0, 0.9) in x, y and z and moves the atoms along (0, 1, 0), or else by a phonon at Γ, which is imaginary in the same test. Beyond that the crystal would leave this path. It may fail there, or turn into a less symmetric form that carries more, which wasn't followed.", "r2SCAN": 28.0, "PBEsol": 29.4, "RPBE": 31.5}, {"member": "spinel ZnGa2O4", "note": "In r²SCAN the path becomes unstable at about 21.8% strain and 15.2 GPa, which is 84% of its highest stress, by a soft phonon at Γ. Beyond that the crystal would leave this path. It may fail there, or turn into a less symmetric form that carries more, which wasn't followed.", "r2SCAN": 31.5, "PBEsol": 31.5, "RPBE": 31.5}], "agreement": {"margin": 2.0, "all methods": {"on_each_member's_sign": {"agree": 2, "disagree": 0}, "on_each_pair's_order": {"agree": 0, "disagree": 0, "too_close_to_tell": 1}}, "PBEsol against r2SCAN": {"on_each_member's_sign": {"agree": 2, "disagree": 0}, "on_each_pair's_order": {"agree": 1, "disagree": 0}, "mean_difference": 0.7, "mean_absolute_difference_as_percent_of_the_mean_size": 2.4, "mean_absolute_difference_in_changes_between_members_as_percent_of_their_mean_size": 40.0}, "RPBE against r2SCAN": {"on_each_member's_sign": {"agree": 2, "disagree": 0}, "on_each_pair's_order": {"agree": 0, "disagree": 0, "too_close_to_tell": 1}, "mean_difference": 1.75, "mean_absolute_difference_as_percent_of_the_mean_size": 5.9, "mean_absolute_difference_in_changes_between_members_as_percent_of_their_mean_size": 100.0}}}]}